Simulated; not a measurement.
{"formula": "Fr2LiAl3F12", "space_group": "R-3m", "property": "effective masses", "method": {"name": "r²SCAN without spin–orbit coupling or phonons, as the bare bands' conductivity masses, averaged over each edge's carriers at 300 K", "program": "The DFT code and BoltzTraP2 26.3.1"}, "notes": ["A carrier's mass is the harmonic mean over directions.", "The distance to the next band is the least at one k-point, among the states within 0.1 eV of the edge.", "Spin–orbit coupling on its heavy atoms can change the masses markedly.", "Coordinates of k are in the reciprocal axes of the conventional cell.", "The remaining notes are on the crystal's structure and ground state.", "Nearly all the compounds of Fr from which the hull is built are copies of like elements' compounds, so a missing competing phase is likelier than usual.", "The gap of a halide in r²SCAN is typically 25 to 35% too narrow, by our tests.", "With spin–orbit coupling a gap in r²SCAN is usually too narrow, so it needn't be nearer the real one than the gap without."], "caution": "Some of these results are doubtful; see the notes after them.", "structure": {"cell": {"a": 6.999, "c": 17.678}, "sites": [["Fr", "6c", 0, 0, 0.3733], ["Li", "3a", 0, 0, 0], ["Al", "9d", 0.5, 0, 0.5], ["F", "18h", 0.1249, 0.8751, 0.1821], ["F", "18h", 0.1375, 0.8625, 0.9306]], "relaxed_in": "r²SCAN", "starting_structure": "a guess, made by putting other elements into another crystal's structure, with its cell estimated from like compounds, by learned potentials and a fit to DFT's volumes"}, "values": {"electron_mass_mₑ": 0.46, "electron_masses_by_direction_mₑ": {"in the ab plane": 0.46, "along c": 0.44}, "electron_density_of_states_mass_mₑ": 0.45, "effective_density_of_conduction_states_at_300_K_per_cm3": 7.6e+18, "conduction_bottom_at": "Γ", "distance_to_the_next_conduction_band_eV": 2.09, "hole_mass_mₑ": 19, "hole_masses_by_direction_mₑ": {"in the ab plane": 16, "along c": 34}, "hole_density_of_states_mass_mₑ": 40, "effective_density_of_valence_states_at_300_K_per_cm3": 6.4e+21, "valence_top_at": "near k = (0.17, 0.11, 0.89)", "distance_to_the_next_valence_band_eV": 0.0}, "ground_state": {"method": "r²SCAN", "program": "dft", "energy_above_hull_meV_per_atom": 0, "magnetic_order": "none"}, "notes_on_the_results": {"notes": ["HSE06 puts the valence top at Γ, so the holes' masses may differ from these.", "With spin–orbit coupling the valence top is at Γ, so the holes' masses may differ from these."], "on_the_method": {"known_error": "We have no test on bands as narrow as its holes', whose masses depend strongly on the functional, and whose real carriers often hop as small polarons, while in our tests the electrons' masses of 12 semiconductors were 8% off HSE06's."}}, "run_times": {"this_property": ["r²SCAN single point with band energies, 3 runs (18 atoms, 50 k-points): from 12 s (bands at 3 k-points) to 26 s (bands at 32 k-points) on 4 vCPUs (Intel Xeon), summing to 50 s.", "r²SCAN single point with band energies, 4 runs (18 atoms, 50 k-points): from 14 s (bands at 197 k-points) to 20 s (bands at 268 k-points) on 16 vCPUs (AMD EPYC), summing to 72 s.", "BoltzTraP2, band interpolation and Boltzmann transport (18 atoms, 11 bands, 460 irreducible k-points): 19 s on 4 vCPUs (AMD EPYC).", "Together these used 24 vCPU-minutes."]}}